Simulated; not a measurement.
{"material": "R-3m Y₂C(10-14) on P2₁ HfZrO₄(001) [ferroelectric hafnia (100)]", "family": "metals on semiconductors and insulators", "design": {"substrate": "HfZrO4 P2_1", "film": "Y2C", "fit": 1}, "method": "One abrupt interface between two stoichiometric slabs in vacuum, at 0 K, with the film strained to the substrate. Indices are on the axes of each space group's standard setting. Each crystal was relaxed beforehand in r²SCAN+rVV10 in VASP. The learned potential PET-MAD ranked its faces and endings, and with D3 chose the arrangement, and but for magnetic metals and some other magnets set the film's thinning and inner displacements and each slab's far face, which DFT holds as they are. r²SCAN+rVV10 in our DFT code (PAW, 480 eV, dipole correction) relaxed up to 6 Å on each side of the interface, and the same atoms of each slab alone, for up to three pairs of endings. The values are those of the pair with the highest work of separation less the cost of its two cuts, which is the potential's less what the bare slabs gain in DFT. Band edges are those of the unstrained bulk crystals in HSE06, plus any spin–orbit shift from r²SCAN in VASP, lined up by the atoms' potentials in each slab's middle, and followed to the interface along any field there.", "check_against_measurements": {"summary": "The barriers were compared with published measurements on 249 pairs, whatever face was measured and with a pair's two barriers related by its measured gap, and were 0.45 eV off for electrons and 0.53 for holes (root mean square), with the largest misses on wide gaps. Their differences between two substrates under one metal beat predicting none, though for electrons only narrowly without the gaps of over 5 eV, but those between two metals on one substrate didn't: they were 0.44 eV off against 0.38, though 70% of those measured at 0.2 eV or more had the right sign. The works were compared with those of 62 pairs, mostly from liquid drops on ceramics or glass and then raised by 28% (the median by which the solid metals' calculated surface energies exceed their liquids' measured surface tensions), and were 0.76 J/m² too high on average, most of all on nitrides, SiC and diamond, and their differences were worse than predicting none (1.04 against 0.54 J/m²). The dipole is unchecked. Where two metals' barriers were calculated to differ by 0.65 eV or more, the measured difference was typically a third of that, so a ranking of metals is the calculation's, and may not hold in real contacts. The 25 electron barriers that were calculated at 0.6 eV or less, with 1.5 eV or more for holes, were 0.5 eV too low on average. About a fifth of the library was added after this comparison: most of its magnets, ordered alloys and semimetals, every crystal of over 24 atoms, and those with Pr, Nd or a noble gas. Eleven electron barriers with those metals, seven of them Cr's, were then 0.77 eV off, or 0.43 without Cr on BN, which was 2.2 eV too low. Three more were stopped unfinished.", "properties": {"electron barrier": {"bar": "missed, with an error in a change of substrate of 0.63 eV, against a bar of 0.40 and 1.31 for predicting no change", "least_change_taken_as_resolved": "0.65 eV"}, "hole barrier": {"bar": "missed, with an error in a change of substrate of 0.80 eV, against a bar of 0.40 and 1.71 for predicting no change", "least_change_taken_as_resolved": "0.8 eV"}}, "failed": {"a barrier's change between two metals on one substrate": "an error of 0.44 eV, against a bar of 0.40 and 0.38 for predicting no change", "work of separation": "an error in a change of 1.04 J/m², against a bar of 0.45 and 0.54 for predicting no change"}}, "known_limit": "Against measurements of liquid metals on crystals with a gap, this method's works of separation did worse than predicting no change. They are those of ideal, clean faces, and can be many times the measured ones, above all on diamond, SiC and nitrides.", "warnings": ["Under this face, HfZrO₄'s ordered cell has planes with unlike shares of Hf and Zr, where a random alloy's are alike. So its bare levels and the values belong to this ordering and ending, and needn't be the alloy's.", "HfZrO₄ is a small ordered cell, which stands for a crystal whose mixed atoms are usually disordered. Its gap and band edges may differ from a random one's by a few tenths of an eV.", "Nothing tests how far the two crystals would react in time, or whether this interface could be grown. Other faces, endings or oxygen contents can give very different values."], "caution": "Some of these results are doubtful; see the notes after them.", "substrate": {"formula": "HfZrO4", "space_group": "P2_1", "lattice_lengths_A": [5.039, 5.06, 5.247], "face": "(001)", "cells_in_the_ending": 1, "outer_planes_before_relaxing": "O, O at 0.5 Å, Hf at 1.0 Å, Hf at 1.4 Å (the cut goes through a plane of O₂, and leaves it partly filled, with O)", "on_the_relaxed_bare_face": "each element's outermost atom lies at a depth of 0.0 Å for O, 0.9 Å for Hf and 3.5 Å for Zr", "hse06_gap_eV": 5.72, "r2scan_rvv10_gap_without_spin_orbit_coupling_eV": 4.6, "spin_orbit_coupling_included": true, "bare_ionisation_energy_eV": 8.74, "bare_electron_affinity_eV": 3.02}, "film": {"formula": "Y2C", "space_group": "R-3m", "lattice_lengths_A": [3.61, 3.61, 18.305], "face": "(10-14)", "cells_in_the_ending": 1, "outer_planes_before_relaxing": "Y₂C, Y₂C at 2.7 Å", "on_the_relaxed_bare_face": "each element's outermost atom lies at a depth of 0.0 Å for Y and 0.3 Å for C", "note": "The lattice lengths are the unstrained crystal's, and the bare levels the strained film's.", "bare_work_function_eV": 2.89}, "fit": "2 cells of Y₂C(10-14) on 2 of HfZrO₄(001), with [1-210] along [110], in 51.0 Å² and 126 atoms; the film is strained by −1.1% and −3.4% in the plane and +2.1% along its normal", "values": {"electron_barrier_eV": 1.08, "hole_barrier_eV": 4.64, "work_of_separation_J_per_m2": 2.31, "shortest_distance_across_A": 2.23, "interface_dipole_eV": -1.22}, "standard_errors": {"work_of_separation_J_per_m2": 0.02, "electron_barrier_eV": 0.04, "hole_barrier_eV": 0.04, "interface_dipole_eV": 0.07}, "definitions": {"electron_barrier_eV": "The substrate's conduction edge less the Fermi level.", "hole_barrier_eV": "The Fermi level less the substrate's valence edge.", "work_of_separation_J_per_m2": "The energy to part the interface into two relaxed slabs, with the film still strained.", "shortest_distance_across_A": "The shortest distance between an atom of the substrate and one of the film.", "interface_dipole_eV": "How far joining raises the film's levels against the substrate's, from where a common vacuum level puts them.", "standard_errors": "Rough allowances for tied endings, a field in a slab, charge in r²SCAN's bands or a semimetal's gap on the k-mesh. They aren't statistical, and leave out the method's own error."}, "search": ["the learned potential PET-MAD, with D3's dispersion, relaxed 64 placings of 2 pairs of endings, and has a work of separation of 2.67 J/m² for this one", "HfZrO₄ ends, before relaxing and in one cell of its face, in O, O at 0.5 Å, Hf at 1.0 Å, Hf at 1.4 Å (the cut goes through a plane of O₂, and leaves it partly filled, with O)", "Y₂C ends, before relaxing and in one cell of its face, in Y₂C, Y₂C at 2.7 Å", "HfZrO₄'s indices are on its ordered cell's axes, and its (001) is the (100) face of its parent ferroelectric hafnia"], "other_endings": ["in the same DFT with HfZrO₄ ending in O, O at 0.5 Å, Zr at 1.1 Å, Zr at 1.4 Å (the cut goes through a plane of O₂, and leaves it partly filled, with O), which ranks 0.03 J/m² behind: electron barrier 1.17 eV, hole barrier 4.55 eV, dipole −1.08 eV and work of separation 2.28 J/m², with a bare ionisation energy of 8.51 eV for HfZrO₄ and Y–O nearest across (its joined cell's furthest atom, of O, moved 0.82 Å)", "another pair of endings ties with the first, in this ranking or in the potential's alone, so its values could have come first"], "bonding": "shortest distance across 2.23 Å (Y–O, the film's atom first); contacts within 1.17 times their covalent radii and 0.7 Å of both atoms' shortest: Y–O 17.6 per nm² at 2.23–2.55 Å, C–Hf 3.9 per nm² at 2.42–2.61 Å", "structure": {"cell_A": [[5.039, 5.06, 0.0], [-5.039, 5.06, 0.0], [0.0, 0.0, 46.08]], "symbols": "O O Zr Zr O O O O Hf Hf O O O O Zr Zr O O O O Hf Hf O O O O Zr Zr O O O O Hf Hf O O O O Zr Zr O O O O Hf Hf O O O O Zr Zr O O O O Hf Hf O O O O Zr Zr O O O O Hf Hf O O O O Zr Zr O O O O Hf Hf O O O O Zr Zr O O O O Hf Hf O O Y C Y Y C Y Y C Y Y C Y Y C Y Y C Y Y C Y Y C Y Y C Y Y C Y", "substrate_atoms": 96, "positions_from_the_learned_potential_A": [[-0.03, 1.25, 6.67], [2.55, 3.94, 6.85], [-1.22, 7.59, 7.63], [1.22, 5.11, 7.78], [-2.75, 6.67, 8.48], [-0.08, 8.85, 8.75], [-0.12, 6.33, 9.28], [2.31, 4.19, 9.6], [1.2, 2.53, 10.21], [3.86, 5.08, 10.53], [-2.21, 6.81, 11.1], [0.19, 3.79, 11.51], [0.18, 1.27, 11.83], [2.89, 4.36, 12.31], [-1.18, 7.57, 12.84], [1.18, 5.04, 13.17], [-2.9, 6.89, 13.71], [-0.2, 8.84, 14.25], [-0.21, 6.31, 14.42], [2.17, 4.34, 14.94], [1.16, 2.52, 15.47], [3.87, 5.05, 15.8], [-2.18, 6.87, 16.32], [0.2, 3.78, 16.85], [0.19, 1.25, 17.02], [2.9, 4.36, 17.56], [-1.18, 7.57, 18.09], [1.18, 5.04, 18.42], [-2.9, 6.89, 18.95], [-0.2, 8.84, 19.49], [-0.21, 6.31, 19.66], [2.17, 4.34, 20.19], [1.16, 2.52, 20.71], [3.87, 5.05, 21.05], [-2.18, 6.87, 21.57], [0.18, 3.78, 22.06], [0.19, 1.28, 22.38], [2.87, 4.26, 22.86], [-1.2, 7.55, 23.33], [1.17, 5.05, 23.51], [-2.72, 6.73, 24.48], [-0.2, 8.83, 24.74], [-0.11, 6.3, 24.81], [2.31, 4.03, 26.33], [1.16, 2.41, 26.29], [4.01, 5.01, 26.5], [-2.48, 6.14, 27.14], [-0.36, 3.74, 27.14], [-0.03, 6.31, 6.67], [-2.49, 3.94, 6.85], [-1.22, 2.53, 7.63], [-3.82, 5.11, 7.78], [2.29, 6.67, 8.48], [-0.08, 3.79, 8.75], [-0.12, 1.27, 9.28], [-2.73, 4.19, 9.6], [1.2, 7.59, 10.21], [-1.18, 5.08, 10.53], [2.83, 6.81, 11.1], [0.19, 8.85, 11.51], [0.18, 6.33, 11.83], [-2.15, 4.36, 12.31], [-1.18, 2.51, 12.84], [-3.86, 5.04, 13.17], [2.14, 6.89, 13.71], [-0.2, 3.78, 14.25], [-0.21, 1.25, 14.42], [-2.87, 4.34, 14.94], [1.16, 7.58, 15.47], [-1.17, 5.05, 15.8], [2.86, 6.87, 16.32], [0.2, 8.84, 16.85], [0.19, 6.31, 17.02], [-2.14, 4.36, 17.56], [-1.18, 2.51, 18.09], [-3.86, 5.04, 18.42], [2.14, 6.89, 18.95], [-0.2, 3.78, 19.49], [-0.21, 1.25, 19.66], [-2.87, 4.34, 20.19], [1.16, 7.58, 20.71], [-1.17, 5.05, 21.05], [2.86, 6.87, 21.57], [0.2, 8.86, 22.13], [0.19, 6.32, 22.25], [-2.15, 4.35, 22.84], [-1.17, 2.55, 23.39], [-3.89, 5.04, 23.71], [2.31, 6.64, 24.27], [0.1, 3.74, 24.65], [-0.14, 1.23, 25.14], [-2.73, 4.04, 25.32], [1.2, 7.49, 25.91], [-1.2, 5.1, 26.01], [2.62, 6.62, 27.02], [0.35, 8.72, 27.29], [-4.15, 5.45, 39.41], [3.58, 5.27, 39.11], [-1.4, 2.68, 39.09], [1.01, 2.79, 36.7], [-1.45, 2.73, 36.64], [1.14, 7.71, 36.52], [-1.44, 2.71, 34.15], [1.15, 7.71, 34.01], [-3.82, 5.11, 33.87], [-1.34, 5.15, 31.53], [-3.78, 5.07, 31.43], [3.84, 4.96, 31.22], [-3.81, 5.15, 28.83], [1.27, 2.54, 28.94], [-1.14, 2.37, 28.7], [-1.63, 7.98, 39.41], [1.06, 2.74, 39.11], [1.12, 5.21, 39.09], [3.53, 5.32, 36.7], [1.07, 5.26, 36.64], [-1.38, 5.18, 36.52], [1.08, 5.24, 34.15], [-1.37, 5.18, 34.01], [-1.3, 7.64, 33.87], [1.18, 7.68, 31.54], [-1.24, 7.57, 31.37], [1.35, 2.48, 31.25], [-1.29, 7.6, 28.75], [3.8, 5.02, 28.89], [1.4, 4.9, 28.39]], "relaxed_positions_A": [[-0.03, 1.25, 6.67], [2.55, 3.94, 6.85], [-1.22, 7.59, 7.63], [1.22, 5.11, 7.78], [-2.75, 6.67, 8.48], [-0.08, 8.85, 8.75], [-0.12, 6.33, 9.28], [2.31, 4.19, 9.6], [1.2, 2.53, 10.21], [3.86, 5.08, 10.53], [-2.21, 6.81, 11.1], [0.19, 3.79, 11.51], [0.18, 1.27, 11.83], [2.89, 4.36, 12.31], [-1.18, 7.57, 12.84], [1.18, 5.04, 13.17], [-2.9, 6.89, 13.71], [-0.2, 8.84, 14.25], [-0.21, 6.31, 14.42], [2.17, 4.34, 14.94], [1.16, 2.52, 15.47], [3.87, 5.05, 15.8], [-2.18, 6.87, 16.32], [0.2, 3.78, 16.85], [0.19, 1.25, 17.02], [2.9, 4.36, 17.56], [-1.18, 7.57, 18.09], [1.18, 5.04, 18.42], [-2.9, 6.89, 18.95], [-0.2, 8.84, 19.49], [-0.21, 6.31, 19.66], [2.17, 4.34, 20.19], [1.16, 2.52, 20.71], [3.87, 5.05, 21.05], [-2.18, 6.87, 21.57], [0.19, 3.79, 22.03], [0.19, 1.28, 22.36], [2.88, 4.27, 22.82], [-1.18, 7.56, 23.34], [1.2, 5.05, 23.55], [-2.7, 6.74, 24.44], [-0.2, 8.84, 24.7], [-0.1, 6.3, 24.81], [2.23, 4.16, 26.14], [1.15, 2.47, 26.32], [3.97, 5.06, 26.48], [-2.49, 6.18, 27.11], [-0.37, 3.75, 27.14], [-0.03, 6.31, 6.67], [-2.49, 3.94, 6.85], [-1.22, 2.53, 7.63], [-3.82, 5.11, 7.78], [2.29, 6.67, 8.48], [-0.08, 3.79, 8.75], [-0.12, 1.27, 9.28], [-2.73, 4.19, 9.6], [1.2, 7.59, 10.21], [-1.18, 5.08, 10.53], [2.83, 6.81, 11.1], [0.19, 8.85, 11.51], [0.18, 6.33, 11.83], [-2.15, 4.36, 12.31], [-1.18, 2.51, 12.84], [-3.86, 5.04, 13.17], [2.14, 6.89, 13.71], [-0.2, 3.78, 14.25], [-0.21, 1.25, 14.42], [-2.87, 4.34, 14.94], [1.16, 7.58, 15.47], [-1.17, 5.05, 15.8], [2.86, 6.87, 16.32], [0.2, 8.84, 16.85], [0.19, 6.31, 17.02], [-2.14, 4.36, 17.56], [-1.18, 2.51, 18.09], [-3.86, 5.04, 18.42], [2.14, 6.89, 18.95], [-0.2, 3.78, 19.49], [-0.21, 1.25, 19.66], [-2.87, 4.34, 20.19], [1.16, 7.58, 20.71], [-1.17, 5.05, 21.05], [2.86, 6.87, 21.57], [0.21, 8.86, 22.08], [0.21, 6.32, 22.25], [-2.14, 4.36, 22.81], [-1.16, 2.56, 23.42], [-3.87, 5.06, 23.74], [2.33, 6.63, 24.26], [0.07, 3.75, 24.62], [-0.1, 1.24, 25.13], [-2.72, 4.04, 25.27], [1.18, 7.5, 25.93], [-1.21, 5.13, 26.02], [2.63, 6.68, 27.02], [0.33, 8.78, 27.25], [-4.16, 5.47, 39.45], [3.57, 5.3, 39.15], [-1.41, 2.7, 39.14], [0.99, 2.82, 36.75], [-1.46, 2.75, 36.69], [1.13, 7.74, 36.56], [-1.45, 2.74, 34.2], [1.14, 7.73, 34.06], [-3.83, 5.14, 33.92], [-1.38, 5.21, 31.56], [-3.83, 5.13, 31.47], [3.79, 5.01, 31.24], [-3.85, 5.19, 28.87], [1.28, 2.57, 28.92], [-1.15, 2.41, 28.73], [-1.64, 8.0, 39.45], [1.05, 2.76, 39.15], [1.11, 5.23, 39.14], [3.51, 5.35, 36.75], [1.06, 5.28, 36.69], [-1.39, 5.21, 36.56], [1.07, 5.27, 34.2], [-1.38, 5.2, 34.06], [-1.31, 7.67, 33.92], [1.14, 7.74, 31.57], [-1.28, 7.63, 31.44], [1.31, 2.54, 31.25], [-1.3, 7.64, 28.75], [3.77, 5.03, 28.89], [1.38, 4.94, 28.39]], "largest_force_eV_per_A": 0.05}, "notes_on_the_results": {"warnings": ["HfZrO₄'s bare levels, and so the dipole, are those of its partly filled plane, and may be far from a real surface's. So may the line-up, where the crystals hardly bond."]}, "run_times": ["structure search with the learned potential PET-MAD and D3 (126 atoms): 321 s on 16 vCPUs (AMD EPYC).", "r²SCAN+rVV10 potentials and edges of a bulk crystal in our DFT code (12 atoms): 9 s on 16 vCPUs (AMD EPYC).", "HSE06 band edges of a bulk crystal in our DFT code (12 atoms): 15 s on 16 vCPUs (Intel Xeon).", "r²SCAN+rVV10 relaxation of a slab in our DFT code, 4 runs (96 to 126 atoms): 55 to 210 s each on 16 vCPUs (AMD EPYC, Intel Xeon).", "r²SCAN+rVV10 single point of a slab in our DFT code, 2 runs (126 atoms): 211 to 278 s each on 60 vCPUs (AMD EPYC, Intel Xeon).", "r²SCAN+rVV10 single point of a slab in our DFT code, 2 runs (96 atoms): 148 to 189 s each on 16 vCPUs (AMD EPYC).", "r²SCAN+rVV10 relaxation of a slab in our DFT code (30 atoms): 59 s on 16 vCPUs (AMD EPYC).", "r²SCAN+rVV10 single point of a slab in our DFT code (30 atoms): 117 s on 16 vCPUs (AMD EPYC)."]}